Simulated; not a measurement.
{"material": "Pmmn Cu₃Al(100) on P4₂/mcm AgTaF₆(102)", "family": "metals on semiconductors and insulators", "design": {"substrate": "AgTaF6", "film": "Cu3Al", "fit": 1}, "method": "One abrupt interface between two stoichiometric slabs in vacuum, at 0 K, with the film strained to the substrate. Indices are on the axes of each space group's standard setting. Each crystal was relaxed beforehand in r²SCAN+rVV10 in VASP. The learned potential PET-MAD ranked its faces and endings, and with D3 chose the arrangement, and but for magnetic metals and some other magnets set the film's thinning and inner displacements and each slab's far face, which DFT holds as they are. r²SCAN+rVV10 in our DFT code (PAW, 480 eV, dipole correction) relaxed up to 6 Å on each side of the interface, and the same atoms of each slab alone, for up to three pairs of endings. The values are those of the pair with the highest work of separation less the cost of its two cuts, which is the potential's less what the bare slabs gain in DFT. Band edges are those of the unstrained bulk crystals in HSE06, plus any spin–orbit shift from r²SCAN in VASP, lined up by the atoms' potentials in each slab's middle, and followed to the interface along any field there.", "check_against_measurements": {"summary": "The barriers were compared with published measurements on 249 pairs, whatever face was measured and with a pair's two barriers related by its measured gap, and were 0.45 eV off for electrons and 0.53 for holes (root mean square), with the largest misses on wide gaps. Their differences between two substrates under one metal beat predicting none, though for electrons only narrowly without the gaps of over 5 eV, but those between two metals on one substrate didn't: they were 0.44 eV off against 0.38, though 70% of those measured at 0.2 eV or more had the right sign. The works were compared with those of 62 pairs, mostly from liquid drops on ceramics or glass and then raised by 28% (the median by which the solid metals' calculated surface energies exceed their liquids' measured surface tensions), and were 0.76 J/m² too high on average, most of all on nitrides, SiC and diamond, and their differences were worse than predicting none (1.04 against 0.54 J/m²). The dipole is unchecked. Where two metals' barriers were calculated to differ by 0.65 eV or more, the measured difference was typically a third of that, so a ranking of metals is the calculation's, and may not hold in real contacts. The 25 electron barriers that were calculated at 0.6 eV or less, with 1.5 eV or more for holes, were 0.5 eV too low on average. About a fifth of the library was added after this comparison: most of its magnets, ordered alloys and semimetals, every crystal of over 24 atoms, and those with Pr, Nd or a noble gas. Eleven electron barriers with those metals, seven of them Cr's, were then 0.77 eV off, or 0.43 without Cr on BN, which was 2.2 eV too low. Three more were stopped unfinished.", "properties": {"electron barrier": {"bar": "missed, with an error in a change of substrate of 0.63 eV, against a bar of 0.40 and 1.31 for predicting no change", "least_change_taken_as_resolved": "0.65 eV"}, "hole barrier": {"bar": "missed, with an error in a change of substrate of 0.80 eV, against a bar of 0.40 and 1.71 for predicting no change", "least_change_taken_as_resolved": "0.8 eV"}}, "failed": {"a barrier's change between two metals on one substrate": "an error of 0.44 eV, against a bar of 0.40 and 0.38 for predicting no change", "work of separation": "an error in a change of 1.04 J/m², against a bar of 0.45 and 0.54 for predicting no change"}}, "known_limit": "Against measurements of liquid metals on crystals with a gap, this method's works of separation did worse than predicting no change. They are those of ideal, clean faces, and can be many times the measured ones, above all on diamond, SiC and nitrides.", "warnings": ["Nothing tests how far the two crystals would react in time, or whether this interface could be grown. Other faces, endings or oxygen contents can give very different values."], "caution": "Some of these results are doubtful; see the notes after them.", "substrate": {"formula": "AgTaF6", "space_group": "P4_2/mcm", "lattice_lengths_A": [4.951, 4.951, 9.277], "face": "(102)", "cells_in_the_ending": 1, "outer_planes_before_relaxing": "F₂, F₂ at 0.7 Å, F₂ at 1.3 Å, Ag₂Ta₂ at 1.6 Å (the cut goes through a plane of F₄, and leaves it partly filled, with F₂)", "on_the_relaxed_bare_face": "each element's outermost atom lies at a depth of 0.0 Å for F, 1.6 Å for Ta and 2.0 Å for Ag", "hse06_gap_eV": 5.2, "r2scan_rvv10_gap_without_spin_orbit_coupling_eV": 3.81, "spin_orbit_coupling_included": true, "bare_ionisation_energy_eV": 8.61, "bare_electron_affinity_eV": 3.41}, "film": {"formula": "Cu3Al", "space_group": "Pmmn", "lattice_lengths_A": [4.175, 5.096, 4.498], "face": "(100)", "cells_in_the_ending": 1, "outer_planes_before_relaxing": "Cu₃Al, Cu₃Al at 2.1 Å", "on_the_relaxed_bare_face": "each element's outermost atom lies at a depth of 0.0 Å for Al and 0.1 Å for Cu", "note": "The lattice lengths are the unstrained crystal's, and the bare levels the strained film's.", "bare_work_function_eV": 4.98}, "fit": "3 cells of Cu₃Al(100) on 1 of AgTaF₆(102), with [010] along [010], in 67.2 Å² and 168 atoms; the film is strained by +0.5% and −2.9% in the plane and +0.6% along its normal", "values": {"electron_barrier_eV": 2.63, "hole_barrier_eV": 2.57, "work_of_separation_J_per_m2": 0.96, "shortest_distance_across_A": 1.84, "interface_dipole_eV": -1.06}, "standard_errors": {}, "definitions": {"electron_barrier_eV": "The substrate's conduction edge less the Fermi level.", "hole_barrier_eV": "The Fermi level less the substrate's valence edge.", "work_of_separation_J_per_m2": "The energy to part the interface into two relaxed slabs, with the film still strained.", "shortest_distance_across_A": "The shortest distance between an atom of the substrate and one of the film.", "interface_dipole_eV": "How far joining raises the film's levels against the substrate's, from where a common vacuum level puts them."}, "search": ["the learned potential PET-MAD, with D3's dispersion, relaxed 32 placings, and has a work of separation of 1.05 J/m² for this one", "AgTaF₆ ends, before relaxing and in one cell of its face, in F₂, F₂ at 0.7 Å, F₂ at 1.3 Å, Ag₂Ta₂ at 1.6 Å (the cut goes through a plane of F₄, and leaves it partly filled, with F₂)", "Cu₃Al ends, before relaxing and in one cell of its face, in Cu₃Al, Cu₃Al at 2.1 Å"], "other_endings": [], "bonding": "shortest distance across 1.84 Å (Al–F, the film's atom first); contacts within 1.17 times their covalent radii and 0.7 Å of both atoms' shortest: Al–F 3.0 per nm² at 1.84–1.87 Å, Cu–Ag 7.4 per nm² at 2.55–2.65 Å, Al–Ag 1.5 per nm² at 2.66 Å", "structure": {"cell_A": [[4.951, 0.0, 0.0], [0.0, 13.568, 0.0], [0.0, 0.0, 46.08]], "symbols": "F F F F F F Ag Ag Ta Ta F F F F F F F F F F F F Ag Ag Ta Ta F F F F F F F F F F F F Ag Ag Ta Ta F F F F F F F F F F F F Ag Ag Ta Ta F F F F F F F F F F F F Ag Ag Ta Ta F F F F F F F F F F F F Ag Ag Ta Ta F F F F F F Cu Cu Cu Al Cu Cu Cu Al Cu Cu Cu Al Cu Cu Cu Al Cu Cu Cu Al Cu Cu Cu Al Cu Cu Cu Al Cu Cu Cu Al Cu Cu Cu Al Cu Cu Cu Al Cu Cu Cu Al Cu Cu Cu Al Cu Cu Cu Al Cu Cu Cu Al Cu Cu Cu Al Cu Cu Cu Al Cu Cu Cu Al Cu Cu Cu Al", "substrate_atoms": 96, "positions_from_the_learned_potential_A": [[3.42, 0.68, 6.63], [1.53, 7.42, 6.62], [3.65, 5.95, 7.61], [1.32, 12.75, 7.61], [3.52, 8.76, 7.78], [1.43, 1.98, 7.81], [0.07, 3.77, 8.58], [4.86, 10.54, 8.6], [2.42, 7.25, 8.25], [2.53, 0.47, 8.26], [1.27, 5.82, 8.78], [3.7, 12.61, 8.78], [1.17, 8.45, 9.1], [3.79, 1.66, 9.13], [1.62, 0.42, 9.96], [3.34, 7.22, 9.94], [3.35, 4.4, 10.15], [1.6, 11.18, 10.15], [3.87, 9.95, 10.9], [1.07, 3.18, 10.9], [3.44, 12.54, 11.54], [1.52, 5.77, 11.55], [4.87, 7.54, 11.68], [0.06, 0.76, 11.67], [2.49, 10.92, 11.82], [2.46, 4.14, 11.82], [1.54, 9.29, 12.06], [3.41, 2.51, 12.05], [1.12, 11.87, 12.74], [3.83, 5.08, 12.74], [1.52, 3.88, 13.45], [3.44, 10.66, 13.45], [3.44, 7.92, 13.57], [1.52, 1.14, 13.57], [3.83, 13.5, 14.28], [1.12, 6.72, 14.28], [3.44, 2.54, 14.88], [1.52, 9.32, 14.88], [0.0, 11.1, 15.2], [0.0, 4.32, 15.2], [2.48, 0.92, 15.2], [2.48, 7.71, 15.2], [1.52, 12.88, 15.52], [3.44, 6.09, 15.52], [1.12, 1.91, 16.13], [3.83, 8.7, 16.13], [1.52, 7.49, 16.84], [3.44, 0.71, 16.84], [3.44, 11.54, 16.95], [1.52, 4.75, 16.95], [3.83, 3.55, 17.66], [1.12, 10.33, 17.66], [3.44, 6.15, 18.27], [1.52, 12.94, 18.27], [0.0, 1.14, 18.59], [0.0, 7.93, 18.59], [2.48, 4.54, 18.59], [2.48, 11.32, 18.59], [1.52, 2.92, 18.91], [3.44, 9.7, 18.91], [1.12, 5.52, 19.51], [3.83, 12.31, 19.51], [1.52, 11.11, 20.22], [3.44, 4.32, 20.22], [3.44, 1.58, 20.34], [1.52, 8.36, 20.34], [3.83, 7.16, 21.05], [1.12, 0.38, 21.05], [3.69, 9.74, 21.52], [1.45, 3.0, 21.6], [0.15, 4.95, 21.76], [0.01, 11.77, 21.84], [2.56, 8.29, 21.95], [2.45, 1.43, 21.98], [1.42, 6.82, 22.44], [3.29, 13.31, 22.42], [1.38, 9.55, 22.76], [3.84, 2.44, 22.76], [1.57, 1.34, 23.65], [3.44, 7.99, 23.6], [3.22, 5.14, 23.39], [1.11, 12.32, 24.09], [3.56, 10.86, 24.07], [0.83, 4.14, 24.27], [3.49, 13.35, 25.16], [1.45, 6.53, 25.25], [0.12, 7.88, 26.82], [4.06, 1.41, 26.82], [2.46, 11.75, 25.24], [2.38, 4.88, 25.02], [1.35, 10.32, 25.78], [3.18, 3.2, 25.37], [1.51, 12.87, 26.72], [3.78, 5.71, 26.02], [1.54, 4.45, 26.84], [3.53, 11.25, 26.76], [1.63, 1.26, 39.36], [0.4, 3.52, 39.36], [2.87, 3.52, 39.36], [4.11, 1.25, 39.46], [4.1, 4.35, 37.27], [0.38, 2.08, 37.27], [2.87, 2.08, 37.27], [1.62, 4.34, 37.28], [1.63, 1.27, 35.19], [0.39, 3.52, 35.19], [2.86, 3.52, 35.19], [4.1, 1.27, 35.19], [4.1, 4.33, 33.1], [0.39, 2.08, 33.12], [2.86, 2.08, 33.13], [1.63, 4.34, 33.1], [1.62, 1.25, 30.99], [0.41, 3.51, 31.01], [2.86, 3.51, 31.03], [4.09, 1.29, 31.09], [4.09, 4.35, 29.04], [0.37, 2.1, 28.97], [2.84, 2.1, 28.98], [1.62, 4.34, 28.68], [1.63, 10.3, 39.36], [0.4, 12.57, 39.36], [2.87, 12.57, 39.36], [4.11, 10.3, 39.46], [4.1, 13.4, 37.27], [0.38, 11.13, 37.27], [2.87, 11.13, 37.27], [1.62, 13.38, 37.28], [1.63, 10.31, 35.19], [0.39, 12.57, 35.19], [2.86, 12.57, 35.19], [4.1, 10.32, 35.19], [4.1, 13.38, 33.11], [0.39, 11.14, 33.09], [2.87, 11.14, 33.09], [1.62, 13.38, 33.08], [1.63, 10.29, 31.01], [0.38, 12.6, 30.98], [2.84, 12.57, 30.95], [4.1, 10.31, 31.04], [4.08, 13.46, 29.0], [0.42, 11.13, 29.01], [2.9, 11.12, 28.93], [1.6, 13.43, 28.52], [1.63, 5.78, 39.36], [0.4, 8.04, 39.36], [2.87, 8.04, 39.36], [4.11, 5.78, 39.46], [4.1, 8.88, 37.27], [0.38, 6.61, 37.27], [2.87, 6.6, 37.27], [1.62, 8.86, 37.28], [1.63, 5.79, 35.19], [0.39, 8.05, 35.19], [2.86, 8.05, 35.19], [4.1, 5.8, 35.19], [4.1, 8.86, 33.12], [0.4, 6.61, 33.12], [2.87, 6.61, 33.1], [1.63, 8.87, 33.12], [1.65, 5.77, 30.99], [0.4, 8.06, 31.06], [2.86, 8.05, 31.02], [4.12, 5.8, 31.06], [4.1, 8.86, 29.0], [0.42, 6.58, 29.02], [2.91, 6.62, 28.94], [1.64, 8.85, 28.83]], "relaxed_positions_A": [[3.42, 0.68, 6.63], [1.53, 7.42, 6.62], [3.65, 5.95, 7.61], [1.32, 12.75, 7.61], [3.52, 8.76, 7.78], [1.43, 1.98, 7.81], [0.07, 3.77, 8.58], [4.86, 10.54, 8.6], [2.42, 7.25, 8.25], [2.53, 0.47, 8.26], [1.27, 5.82, 8.78], [3.7, 12.61, 8.78], [1.17, 8.45, 9.1], [3.79, 1.66, 9.13], [1.62, 0.42, 9.96], [3.34, 7.22, 9.94], [3.35, 4.4, 10.15], [1.6, 11.18, 10.15], [3.87, 9.95, 10.9], [1.07, 3.18, 10.9], [3.44, 12.54, 11.54], [1.52, 5.77, 11.55], [4.87, 7.54, 11.68], [0.06, 0.76, 11.67], [2.49, 10.92, 11.82], [2.46, 4.14, 11.82], [1.54, 9.29, 12.06], [3.41, 2.51, 12.05], [1.12, 11.87, 12.74], [3.83, 5.08, 12.74], [1.52, 3.88, 13.45], [3.44, 10.66, 13.45], [3.44, 7.92, 13.57], [1.52, 1.14, 13.57], [3.83, 13.5, 14.28], [1.12, 6.72, 14.28], [3.44, 2.54, 14.88], [1.52, 9.32, 14.88], [0.0, 11.1, 15.2], [0.0, 4.32, 15.2], [2.48, 0.92, 15.2], [2.48, 7.71, 15.2], [1.52, 12.88, 15.52], [3.44, 6.09, 15.52], [1.12, 1.91, 16.13], [3.83, 8.7, 16.13], [1.52, 7.49, 16.84], [3.44, 0.71, 16.84], [3.44, 11.54, 16.95], [1.52, 4.75, 16.95], [3.83, 3.55, 17.66], [1.12, 10.33, 17.66], [3.44, 6.15, 18.27], [1.52, 12.94, 18.27], [0.0, 1.14, 18.59], [0.0, 7.93, 18.59], [2.48, 4.54, 18.59], [2.48, 11.32, 18.59], [1.52, 2.92, 18.91], [3.44, 9.7, 18.91], [1.12, 5.52, 19.51], [3.83, 12.31, 19.51], [1.52, 11.11, 20.22], [3.44, 4.32, 20.22], [3.44, 1.58, 20.34], [1.52, 8.36, 20.34], [3.83, 7.16, 21.05], [1.12, 0.38, 21.05], [3.7, 9.76, 21.49], [1.42, 3.0, 21.54], [0.15, 4.97, 21.78], [0.05, 11.77, 21.9], [2.57, 8.31, 21.95], [2.44, 1.45, 21.98], [1.43, 6.84, 22.46], [3.3, 13.35, 22.39], [1.39, 9.57, 22.74], [3.81, 2.49, 22.74], [1.54, 1.37, 23.62], [3.47, 8.03, 23.59], [3.27, 5.18, 23.39], [1.13, 12.35, 24.1], [3.55, 10.96, 23.96], [0.92, 4.21, 24.2], [3.48, 13.46, 25.11], [1.54, 6.56, 25.27], [0.2, 7.82, 26.88], [4.08, 1.37, 26.88], [2.53, 11.81, 25.24], [2.45, 4.91, 25.03], [1.47, 10.35, 25.78], [3.24, 3.22, 25.37], [1.57, 12.91, 26.73], [3.88, 5.74, 25.98], [1.55, 4.44, 26.81], [3.73, 11.32, 26.64], [1.61, 1.24, 39.42], [0.37, 3.5, 39.42], [2.85, 3.5, 39.42], [4.09, 1.24, 39.53], [4.08, 4.33, 37.33], [0.36, 2.06, 37.34], [2.85, 2.06, 37.34], [1.6, 4.32, 37.34], [1.61, 1.25, 35.26], [0.37, 3.5, 35.26], [2.84, 3.51, 35.25], [4.08, 1.25, 35.25], [4.08, 4.3, 33.16], [0.37, 2.07, 33.17], [2.84, 2.06, 33.17], [1.61, 4.32, 33.16], [1.6, 1.19, 31.03], [0.39, 3.47, 31.06], [2.83, 3.47, 31.07], [4.08, 1.24, 31.13], [4.07, 4.32, 29.06], [0.36, 2.08, 29.01], [2.83, 2.08, 29.02], [1.59, 4.33, 28.65], [1.61, 10.28, 39.42], [0.37, 12.55, 39.42], [2.85, 12.55, 39.42], [4.09, 10.28, 39.53], [4.08, 13.38, 37.33], [0.36, 11.11, 37.34], [2.85, 11.11, 37.34], [1.6, 13.36, 37.34], [1.61, 10.3, 35.26], [0.37, 12.55, 35.26], [2.84, 12.55, 35.25], [4.08, 10.3, 35.25], [4.08, 13.35, 33.17], [0.36, 11.12, 33.15], [2.85, 11.12, 33.15], [1.61, 13.38, 33.14], [1.61, 10.25, 31.09], [0.37, 12.54, 31.04], [2.83, 12.53, 31.03], [4.09, 10.25, 31.09], [4.07, 13.41, 29.04], [0.38, 11.11, 29.04], [2.86, 11.1, 29.02], [1.58, 13.38, 28.54], [1.61, 5.76, 39.42], [0.37, 8.02, 39.42], [2.85, 8.02, 39.42], [4.09, 5.76, 39.53], [4.08, 8.86, 37.33], [0.36, 6.59, 37.34], [2.85, 6.58, 37.34], [1.6, 8.84, 37.34], [1.61, 5.77, 35.26], [0.37, 8.03, 35.26], [2.84, 8.03, 35.25], [4.08, 5.78, 35.25], [4.08, 8.84, 33.17], [0.37, 6.59, 33.18], [2.85, 6.59, 33.16], [1.61, 8.85, 33.18], [1.62, 5.71, 31.05], [0.38, 8.0, 31.12], [2.83, 7.99, 31.06], [4.09, 5.75, 31.11], [4.08, 8.83, 29.02], [0.39, 6.55, 29.08], [2.88, 6.58, 28.99], [1.61, 8.85, 28.89]], "largest_force_eV_per_A": 0.069}, "notes_on_the_results": {"warnings": ["AgTaF₆'s bare levels, and so the dipole, are those of its partly filled plane, and may be far from a real surface's. So may the line-up, where the crystals hardly bond.", "The joined cell has rearranged, moving an atom of Ag in AgTaF₆ by 1.8 Å, and another search could end elsewhere."]}, "run_times": ["structure search with the learned potential PET-MAD and D3 (168 atoms): 639 s on 16 vCPUs (AMD EPYC).", "r²SCAN+rVV10 potentials and edges of a bulk crystal in our DFT code (16 atoms): 7 s on 16 vCPUs (AMD EPYC).", "HSE06 band edges of a bulk crystal in our DFT code (16 atoms): 9 s on 16 vCPUs (AMD EPYC).", "r²SCAN+rVV10 relaxation of a slab in our DFT code, 3 runs (72 to 168 atoms): 144 to 1,182 s each on 16 vCPUs (Intel Xeon).", "r²SCAN+rVV10 single point of a slab in our DFT code (168 atoms): 472 s on 60 vCPUs (Intel Xeon).", "r²SCAN+rVV10 single point of a slab in our DFT code, 2 runs (72 to 96 atoms): 166 to 190 s each on 16 vCPUs (Intel Xeon)."]}